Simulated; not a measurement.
{"material": "Pnnm PtO₂(110) on F-43m InSb(110)", "family": "junctions of semiconductors and insulators", "design": {"substrate": "InSb", "film": "PtO2", "fit": 1}, "method": "One abrupt interface between two stoichiometric slabs in vacuum, at 0 K, with the film strained to the substrate. Indices are on the axes of each space group's standard setting. Each crystal was relaxed beforehand in r²SCAN+rVV10 in VASP. The learned potential PET-MAD ranked its faces and endings, and with D3 chose the arrangement, and but for magnetic metals and some other magnets set the film's thinning and inner displacements and each slab's far face, which DFT holds as they are. r²SCAN+rVV10 in our DFT code (PAW, 480 eV, dipole correction) relaxed up to 6 Å on each side of the interface, and the same atoms of each slab alone, for up to three pairs of endings. The values are those of the pair with the highest work of separation less the cost of its two cuts, which is the potential's less what the bare slabs gain in DFT. Band edges are those of the unstrained bulk crystals in HSE06, plus any spin–orbit shift from r²SCAN in VASP, lined up by the atoms' potentials in each slab's middle, and followed to the interface along any field there.", "check_against_measurements": {"summary": "The valence offsets were compared with published measurements on 103 pairs, whatever face was measured, and the conduction offsets on 40, many of them derived from measured gaps. They were 0.91 and 0.93 eV off (root mean square). Half of the valence offsets were within 0.38 eV, but 19 missed by over 1 eV, and the worst by 3.9 eV. Sorted afterwards, those with a face that is said to be made neutral by a partly filled plane, or with a warning of a field, did no better than predicting no change, and those with a gap of over 6 eV were about 1.2 eV off. The work and the dipole are unchecked. About a fifth of the library was added after this comparison: most of its magnets, ordered alloys and semimetals, every crystal of over 24 atoms, and those with Pr, Nd or a noble gas.", "properties": {"valence offset": {"bar": "missed, with a mean error in a change of 0.92 eV, against a bar of 0.35 and 1.76 for predicting no change", "least_change_taken_as_resolved": "0.95 eV"}, "conduction offset": {"bar": "missed, with a mean error in a change of 0.70 eV, against a bar of 0.35 and 1.42 for predicting no change", "least_change_taken_as_resolved": "0.95 eV"}}}, "known_limit": "Our DFT code often warns that a k-mesh, which is shifted off Γ, lacks the crystal's symmetry. For 107 bulk crystals with that warning, the HSE06 gaps were within 0.1 eV of VASP's. Its effect on the slabs is untested.", "warnings": ["Nothing tests how far the two crystals would react in time, or whether this interface could be grown. Other faces, endings or oxygen contents can give very different values."], "caution": "Some of these results are doubtful; see the notes after them.", "substrate": {"formula": "InSb", "space_group": "F-43m", "lattice_lengths_A": [6.528, 6.528, 6.528], "face": "(110)", "cells_in_the_ending": 1, "outer_planes_before_relaxing": "InSb, InSb at 2.3 Å", "on_the_relaxed_bare_face": "each element's outermost atom lies at a depth of 0.0 Å for Sb and 0.8 Å for In", "hse06_gap_eV": 0.09, "r2scan_rvv10_gap_without_spin_orbit_coupling_eV": 0.09, "spin_orbit_coupling_included": true, "bare_ionisation_energy_eV": 4.61, "bare_electron_affinity_eV": 4.52}, "film": {"formula": "PtO2", "space_group": "Pnnm", "lattice_lengths_A": [4.501, 4.525, 3.154], "face": "(110)", "cells_in_the_ending": 1, "outer_planes_before_relaxing": "O, O at 0.9 Å, Pt₂ at 1.2 Å, O at 1.5 Å", "on_the_relaxed_bare_face": "each element's outermost atom lies at a depth of 0.0 Å for O and 1.2 Å for Pt", "note": "The lattice lengths are the unstrained crystal's, and the bare levels the strained film's.", "hse06_gap_eV": 2.11, "r2scan_rvv10_gap_without_spin_orbit_coupling_eV": 0.87, "spin_orbit_coupling_included": true, "bare_ionisation_energy_eV": 8.49, "bare_electron_affinity_eV": 6.38}, "fit": "3 cells of PtO₂(110) on 2 of InSb(110), with [1-10] along [001], in 60.3 Å² and 166 atoms; the film is strained by +2.3% and −2.5% in the plane and +0.7% along its normal", "values": {"valence_offset_eV": -1.13, "conduction_offset_eV": 0.9, "work_of_separation_J_per_m2": 2.04, "shortest_distance_across_A": 2.12, "interface_dipole_eV": 2.75, "alignment": "straddling (type I), with the lower conduction edge in InSb and the higher valence edge in InSb"}, "standard_errors": {}, "definitions": {"valence_offset_eV": "The film's valence edge less the substrate's.", "conduction_offset_eV": "The film's conduction edge less the substrate's.", "work_of_separation_J_per_m2": "The energy to part the interface into two relaxed slabs, with the film still strained.", "shortest_distance_across_A": "The shortest distance between an atom of the substrate and one of the film.", "interface_dipole_eV": "How far joining raises the film's levels against the substrate's, from where a common vacuum level puts them."}, "search": ["the learned potential PET-MAD, with D3's dispersion, relaxed 32 placings, and has a work of separation of 1.87 J/m² for this one", "InSb ends, before relaxing and in one cell of its face, in InSb, InSb at 2.3 Å", "PtO₂ ends, before relaxing and in one cell of its face, in O, O at 0.9 Å, Pt₂ at 1.2 Å, O at 1.5 Å"], "other_endings": [], "bonding": "shortest distance across 2.12 Å (O–In, the film's atom first); contacts within 1.17 times their covalent radii and 0.7 Å of both atoms' shortest: O–In 5.0 per nm² at 2.12–2.23 Å, Pt–Sb 3.3 per nm² at 2.61 Å, Pt–In 1.7 per nm² at 2.80 Å", "structure": {"cell_A": [[0.0, 6.528, 0.0], [-9.231, 0.0, 0.0], [0.0, 0.0, 57.6]], "symbols": "In Sb In Sb In Sb In Sb In Sb In Sb In Sb In Sb In Sb In Sb In Sb In Sb In Sb In Sb In Sb In Sb In Sb In Sb In Sb In Sb O O Pt Pt O O O O Pt Pt O O O O Pt Pt O O O O Pt Pt O O O O Pt Pt O O O O Pt Pt O O O O Pt Pt O O O O Pt Pt O O O O Pt Pt O O O O Pt Pt O O O O Pt Pt O O O O Pt Pt O O O O Pt Pt O O O O Pt Pt O O O O Pt Pt O O O O Pt Pt O O O O Pt Pt O O O O Pt Pt O O O O Pt Pt O O O O Pt Pt O O O O Pt Pt O O", "substrate_atoms": 40, "positions_from_the_learned_potential_A": [[-2.31, 3.73, 7.6], [-4.62, 5.1, 6.78], [-4.61, 6.47, 9.29], [-2.3, 1.58, 9.38], [-2.31, 3.26, 11.65], [-4.62, 4.9, 11.65], [-4.62, 0.0, 13.96], [-2.31, 1.63, 13.96], [-2.31, 3.26, 16.27], [-4.62, 4.9, 16.27], [-4.62, 0.0, 18.58], [-2.31, 1.63, 18.58], [-2.31, 3.26, 20.89], [-4.62, 4.9, 20.89], [-4.62, 0.0, 23.19], [-2.31, 1.63, 23.19], [-2.21, 3.25, 25.57], [-4.62, 4.6, 25.17], [-4.62, 5.9, 27.57], [-2.61, 1.36, 27.6], [-6.93, 3.73, 7.6], [-9.23, 5.1, 6.78], [-9.22, 6.47, 9.29], [-6.92, 1.58, 9.38], [-6.92, 3.26, 11.65], [0.0, 4.9, 11.65], [0.0, 0.0, 13.96], [-6.92, 1.63, 13.96], [-6.92, 3.26, 16.27], [0.0, 4.9, 16.27], [0.0, 0.0, 18.58], [-6.92, 1.63, 18.58], [-6.92, 3.26, 20.89], [0.0, 4.9, 20.89], [0.0, 0.0, 23.19], [-6.92, 1.63, 23.19], [-7.04, 3.26, 25.56], [-0.01, 4.99, 25.56], [-9.23, 0.33, 27.79], [-6.61, 1.36, 27.59], [-6.17, 5.1, 50.82], [-7.7, 0.66, 49.88], [-6.16, 1.92, 49.58], [-7.7, 5.2, 49.59], [-7.7, 3.19, 49.59], [-6.16, 5.38, 48.31], [-6.16, 1.45, 47.61], [-7.7, 3.76, 46.7], [-6.16, 5.03, 46.37], [-7.7, 1.77, 46.37], [-7.7, 6.29, 46.05], [-6.16, 2.09, 45.13], [-6.16, 4.67, 44.39], [-7.7, 0.5, 43.48], [-6.16, 1.76, 43.16], [-7.7, 5.02, 43.16], [-7.7, 3.02, 42.83], [-6.16, 5.37, 41.92], [-6.16, 1.42, 41.18], [-7.7, 3.78, 40.27], [-6.16, 5.04, 39.94], [-7.7, 1.77, 39.94], [-7.7, 6.3, 39.62], [-6.16, 2.12, 38.71], [-6.16, 4.7, 37.97], [-7.7, 0.53, 37.06], [-6.16, 1.79, 36.73], [-7.7, 5.06, 36.73], [-7.7, 3.05, 36.41], [-6.16, 5.41, 35.49], [-6.16, 1.46, 34.75], [-7.7, 3.79, 33.83], [-6.17, 5.05, 33.52], [-7.7, 1.79, 33.52], [-7.7, 6.32, 33.2], [-6.15, 2.01, 32.27], [-6.19, 4.66, 31.57], [-7.7, 0.43, 30.5], [-6.18, 1.69, 30.16], [-7.69, 4.95, 30.27], [-7.72, 2.97, 29.89], [-6.09, 5.01, 28.99], [-0.01, 5.1, 50.82], [-1.55, 0.66, 49.88], [-0.01, 1.92, 49.58], [-1.55, 5.2, 49.59], [-1.55, 3.19, 49.59], [-0.01, 5.38, 48.31], [-0.01, 1.45, 47.61], [-1.55, 3.76, 46.7], [-0.01, 5.03, 46.37], [-1.55, 1.77, 46.37], [-1.55, 6.29, 46.05], [-0.01, 2.09, 45.13], [-0.01, 4.67, 44.39], [-1.55, 0.5, 43.48], [-0.01, 1.76, 43.16], [-1.55, 5.02, 43.16], [-1.55, 3.02, 42.83], [-0.01, 5.37, 41.92], [-0.01, 1.42, 41.18], [-1.55, 3.78, 40.27], [-0.01, 5.04, 39.94], [-1.55, 1.77, 39.94], [-1.55, 6.3, 39.62], [-0.01, 2.12, 38.71], [-0.01, 4.7, 37.97], [-1.55, 0.53, 37.06], [-0.01, 1.79, 36.73], [-1.55, 5.06, 36.73], [-1.55, 3.05, 36.41], [-0.01, 5.41, 35.49], [-0.01, 1.46, 34.75], [-1.55, 3.79, 33.83], [-0.01, 5.05, 33.51], [-1.55, 1.79, 33.52], [-1.55, 6.32, 33.2], [-0.01, 2.09, 32.32], [-0.01, 4.7, 31.52], [-1.55, 0.43, 30.51], [-0.01, 1.69, 30.22], [-1.55, 4.95, 30.27], [-1.52, 2.97, 29.89], [-0.0, 5.11, 28.99], [-3.09, 5.1, 50.82], [-4.62, 0.66, 49.88], [-3.09, 1.92, 49.58], [-4.63, 5.2, 49.59], [-4.63, 3.19, 49.59], [-3.09, 5.38, 48.31], [-3.09, 1.45, 47.61], [-4.62, 3.76, 46.7], [-3.09, 5.03, 46.37], [-4.63, 1.77, 46.37], [-4.63, 6.29, 46.05], [-3.09, 2.09, 45.13], [-3.09, 4.67, 44.39], [-4.62, 0.5, 43.48], [-3.09, 1.76, 43.16], [-4.62, 5.02, 43.16], [-4.62, 3.02, 42.83], [-3.09, 5.37, 41.92], [-3.09, 1.42, 41.18], [-4.62, 3.78, 40.27], [-3.09, 5.04, 39.94], [-4.62, 1.77, 39.94], [-4.62, 6.3, 39.62], [-3.09, 2.12, 38.71], [-3.09, 4.7, 37.97], [-4.62, 0.53, 37.06], [-3.09, 1.79, 36.73], [-4.62, 5.06, 36.73], [-4.62, 3.05, 36.41], [-3.09, 5.41, 35.49], [-3.09, 1.46, 34.75], [-4.62, 3.78, 33.81], [-3.08, 5.05, 33.52], [-4.62, 1.78, 33.52], [-4.63, 6.31, 33.17], [-3.1, 2.01, 32.28], [-3.06, 4.66, 31.57], [-4.62, 0.41, 30.28], [-3.07, 1.69, 30.16], [-4.62, 4.88, 30.35], [-4.62, 2.94, 29.88], [-3.15, 5.01, 28.99]], "relaxed_positions_A": [[-2.31, 3.73, 7.6], [-4.62, 5.1, 6.78], [-4.61, 6.47, 9.29], [-2.3, 1.58, 9.38], [-2.31, 3.26, 11.65], [-4.62, 4.9, 11.65], [-4.62, 0.0, 13.96], [-2.31, 1.63, 13.96], [-2.31, 3.26, 16.27], [-4.62, 4.9, 16.27], [-4.62, 0.0, 18.58], [-2.31, 1.63, 18.58], [-2.31, 3.26, 20.89], [-4.62, 4.9, 20.89], [-4.62, 0.0, 23.19], [-2.31, 1.63, 23.19], [-2.19, 3.25, 25.56], [-4.62, 4.56, 25.15], [-4.62, 5.88, 27.53], [-2.66, 1.39, 27.63], [-6.93, 3.73, 7.6], [-9.23, 5.1, 6.78], [-9.22, 6.47, 9.29], [-6.92, 1.58, 9.38], [-6.92, 3.26, 11.65], [0.0, 4.9, 11.65], [0.0, 0.0, 13.96], [-6.92, 1.63, 13.96], [-6.92, 3.26, 16.27], [0.0, 4.9, 16.27], [0.0, 0.0, 18.58], [-6.92, 1.63, 18.58], [-6.92, 3.26, 20.89], [0.0, 4.9, 20.89], [0.0, 0.0, 23.19], [-6.92, 1.63, 23.19], [-7.05, 3.25, 25.56], [-0.0, 5.03, 25.58], [-9.24, 0.35, 27.81], [-6.58, 1.39, 27.63], [-6.16, 5.03, 50.8], [-7.7, 0.6, 49.86], [-6.16, 1.86, 49.57], [-7.7, 5.13, 49.58], [-7.7, 3.13, 49.58], [-6.16, 5.31, 48.3], [-6.16, 1.39, 47.6], [-7.7, 3.7, 46.69], [-6.16, 4.96, 46.35], [-7.7, 1.7, 46.35], [-7.7, 6.22, 46.03], [-6.16, 2.02, 45.12], [-6.16, 4.61, 44.38], [-7.7, 0.43, 43.47], [-6.16, 1.69, 43.14], [-7.7, 4.96, 43.14], [-7.7, 2.95, 42.82], [-6.16, 5.31, 41.91], [-6.16, 1.36, 41.17], [-7.7, 3.71, 40.25], [-6.16, 4.97, 39.93], [-7.7, 1.71, 39.93], [-7.7, 6.23, 39.6], [-6.16, 2.06, 38.69], [-6.16, 4.64, 37.95], [-7.7, 0.47, 37.04], [-6.16, 1.73, 36.72], [-7.7, 4.99, 36.72], [-7.7, 2.99, 36.39], [-6.16, 5.34, 35.48], [-6.16, 1.39, 34.74], [-7.7, 3.74, 33.82], [-6.16, 5.0, 33.5], [-7.69, 1.73, 33.51], [-7.7, 6.26, 33.19], [-6.15, 2.02, 32.29], [-6.18, 4.64, 31.55], [-7.7, 0.45, 30.58], [-6.18, 1.71, 30.18], [-7.69, 4.98, 30.28], [-7.73, 2.99, 29.9], [-6.09, 5.06, 28.99], [-0.01, 5.03, 50.8], [-1.54, 0.6, 49.86], [-0.01, 1.86, 49.57], [-1.55, 5.13, 49.58], [-1.55, 3.13, 49.58], [-0.01, 5.31, 48.3], [-0.01, 1.39, 47.6], [-1.54, 3.7, 46.69], [-0.01, 4.96, 46.35], [-1.55, 1.7, 46.35], [-1.55, 6.22, 46.03], [-0.01, 2.02, 45.12], [-0.01, 4.61, 44.38], [-1.54, 0.43, 43.47], [-0.01, 1.69, 43.14], [-1.54, 4.96, 43.14], [-1.54, 2.95, 42.82], [-0.01, 5.31, 41.91], [-0.01, 1.36, 41.17], [-1.54, 3.71, 40.25], [-0.01, 4.97, 39.93], [-1.54, 1.71, 39.93], [-1.54, 6.23, 39.6], [-0.01, 2.06, 38.69], [-0.01, 4.64, 37.95], [-1.54, 0.47, 37.04], [-0.01, 1.73, 36.72], [-1.54, 4.99, 36.72], [-1.54, 2.99, 36.39], [-0.01, 5.34, 35.48], [-0.01, 1.39, 34.74], [-1.55, 3.74, 33.82], [-0.01, 5.0, 33.5], [-1.55, 1.73, 33.51], [-1.54, 6.26, 33.19], [-0.01, 2.07, 32.31], [-0.01, 4.68, 31.51], [-1.55, 0.45, 30.58], [-0.01, 1.71, 30.26], [-1.55, 4.98, 30.28], [-1.52, 2.99, 29.9], [-0.01, 5.12, 28.98], [-3.09, 5.03, 50.8], [-4.62, 0.6, 49.86], [-3.09, 1.86, 49.57], [-4.62, 5.13, 49.58], [-4.62, 3.13, 49.58], [-3.09, 5.31, 48.3], [-3.08, 1.39, 47.6], [-4.62, 3.7, 46.69], [-3.08, 4.96, 46.35], [-4.62, 1.7, 46.35], [-4.62, 6.22, 46.03], [-3.08, 2.02, 45.12], [-3.08, 4.61, 44.38], [-4.62, 0.43, 43.47], [-3.08, 1.69, 43.14], [-4.62, 4.96, 43.14], [-4.62, 2.95, 42.82], [-3.08, 5.31, 41.91], [-3.08, 1.36, 41.17], [-4.62, 3.71, 40.25], [-3.08, 4.97, 39.93], [-4.62, 1.71, 39.93], [-4.62, 6.23, 39.6], [-3.08, 2.06, 38.69], [-3.08, 4.64, 37.95], [-4.62, 0.47, 37.04], [-3.08, 1.73, 36.72], [-4.62, 4.99, 36.72], [-4.62, 2.99, 36.39], [-3.08, 5.34, 35.48], [-3.08, 1.39, 34.74], [-4.62, 3.74, 33.81], [-3.08, 5.0, 33.5], [-4.62, 1.73, 33.51], [-4.62, 6.26, 33.17], [-3.1, 2.02, 32.29], [-3.06, 4.64, 31.55], [-4.62, 0.44, 30.45], [-3.06, 1.71, 30.18], [-4.62, 4.92, 30.34], [-4.62, 2.96, 29.87], [-3.15, 5.06, 28.99]], "largest_force_eV_per_A": 0.041}, "notes_on_the_results": {"warnings": ["r²SCAN inverts InSb's bands, at least with spin–orbit coupling, so its shifts are those of its p and s levels at Γ, which were told apart once beforehand. Its edges are less sure for that.", "The slab of PtO₂ carries a field, by which its levels are put 0.20 eV higher at the interface than in its middle. The values are less sure for that.", "Alone, the slab of PtO₂ has states deep in its gap, as a face that isn't fully reconstructed does. Its bare levels, the dipole and the work may therefore be far from a real surface's, and so may the line-up where the crystals hardly bond.", "The joined cell has next to no gap in r²SCAN, so the offsets depend on how the states there are filled."]}, "run_times": ["structure search with the learned potential PET-MAD and D3 (166 atoms): 367 s on 16 vCPUs (Intel Xeon).", "r²SCAN+rVV10 potentials and edges of a bulk crystal in our DFT code, 2 runs (2 to 6 atoms): 5 s each on 16 vCPUs (AMD EPYC).", "HSE06 band edges of a bulk crystal in our DFT code, 2 runs (2 to 6 atoms): 6 s each on 16 vCPUs (AMD EPYC).", "r²SCAN+rVV10 relaxation of a slab in our DFT code, 3 runs (40 to 166 atoms): 90 to 944 s each on 16 vCPUs (Intel Xeon).", "r²SCAN+rVV10 single point of a slab in our DFT code, 3 runs (40 to 166 atoms): 26 to 264 s each on 16 vCPUs (Intel Xeon)."]}